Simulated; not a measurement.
{"reaction": "Ir(acac)(CO) + H2 → IrH2(acac)(CO)", "what": "Oxidative addition in the gas: the metal inserts into the H–H bond of H2.", "abbreviations": {"acac": "acetylacetonate, C5H7O2"}, "about": "One reaction of two uncharged molecules in the gas. The first is a precursor for atomic layer or chemical vapour deposition, a fragment of one or the product of its earlier exchanges, and the other a co-reactant, etchant, by-product or radical that it may meet. Such reactions run where doses overlap, and are only analogues of those on a surface. The reaction was listed by rule, so the same pair may react faster in another way, and its molecules may never have been made. Each is taken as a monomer, though some, such as BH3 and many of Al's, dimerise. Formulas show which atoms are joined, and no multiple bonds.", "method": {"program": "PySCF 2.15.1, in Gaussian basis sets with density fitting. Elements beyond Kr have scalar-relativistic core potentials, and lighter ones no relativity.", "search": "The learned potential OrbMol-v2 searched each molecule's shapes, conformers and spins. It sought the path from random guesses with the bonds half made, and by drawing the free molecules together, and followed each saddle down on both sides. Isomers of one complex are taken to interconvert freely.", "structures": "The lowest few forms of each molecule and the lowest path's saddles were relaxed in ωB97X-D3(BJ), in def2-TZVP with def2-SVP on C and H. So were that path's intermediates, and the reactants' complex and the deepest one where the potential binds them by over 34 kJ/mol, in one whole spin. That functional also gave the harmonic vibrations (by finite differences), the dipoles, the Mayer bond orders and the Hirshfeld charges, whose free atoms are spherical, spin-restricted Hartree–Fock ones.", "energies": "Single points on those structures in def2-TZVPD, with no counterpoise correction. ωB97M-V is the main method, and each molecule has the spin that is lowest in it. Open shells are unrestricted, and so is a singlet saddle, pair's complex or molecule with a partly filled d shell, where ωB97X-D3(BJ) finds that lower. Those states were tested for stability only in that functional, from which the others start. The d⁰ molecules of Cr, Ru and Os were tested too, unless a doubt says otherwise, but are taken as open shells only where all four functionals prefer that by 8 kJ/mol or more, since exact exchange favours it. Other singlet molecules are restricted and untested. r²SCAN has no exact exchange, and usually puts barriers too low. Spin–orbit coupling is left out, but for the levels of free O, OH and halogen atoms, which are from separate first-order PBE0 runs in our DFT code.", "CCSD(T)": "On restricted Hartree–Fock orbitals with a frozen core, in def2-TZVPP, plus MP2's change on going to def2-QZVPP. It isn't extrapolated to a complete basis. Transition metals' outer s and p shells, and the d shells of Ga to Br and In to I, are correlated in these valence bases with no counterpoise correction, which overbinds their saddles and complexes (by up to 26 kJ/mol, or 39%, in a few tests in MP2).", "thermal_terms": "Ideal gases at 1 bar, of rigid rotors with unscaled harmonic vibrations, each in one conformer. The entropy of modes under about 100 cm⁻¹ is damped by Grimme's formula. All the methods share these terms.", "rates": "Transition-state theory from the free reactants over each saddle, with Eckart's tunnelling. That is in series with their meeting, as hard spheres 5 Å across, and with the products' parting, by detailed balance with such a meeting (or for a single product, with its falling apart at kT/h). They're forward rates, in the limit of high pressure, with any complex in a steady state. An error of 10 kJ/mol changes one eightfold at 300 °C. The shared entropies' error can be tenfold too, and isn't in the spread."}, "known_errors": ["Against measurements on small molecules, ωB97M-V missed three of our five marks. Its reaction enthalpies are off by 7 kJ/mol on average (8%) in 27 cases with no transition metal, which passed, and by 20 (24%) in 14 with one, which missed. Its 16 rates of abstraction are off threefold on average, which passed. Its 12 other rates are off twentyfold, and their changes between like cases by 106%, which missed. The worst are its only two of transition metals: Ti(NMe2)4 with NH3 is ten million times too slow, for no known reason, and Fe(CO)4 with H2, which changes spin, 20,000 times too fast. Its 20 activation energies are off by 7 kJ/mol (42%), which missed. In that order CCSD(T), which lacks that Ti case, is off by 6%, 16%, elevenfold, eightfold and 21%. Four more cases have no calculated rate. Nearly all the rates are of silanes and germanes, and none is of Mo, W, Ru, Rh or Ir, nor of an exchange between centres, a silylation, an addition to an oxo or a transfer of O.", "In 47 random cases with a rate, most of them small, a separate search from other random starts gave one over ten times higher in 1 (2%), by 300,000 times, and over ten times lower in 2.", "DFT refines only the potential's lowest saddle for a stage, unless that fails. "], "molecules": {"Ir(acac)(CO)": {"spin": "singlet", "charges_e": ["Ir +0.11"], "dipole_D": 4.44, "symmetry_number": 1}, "H2": {"spin": "singlet", "reacting_bonds": ["H–H 0.76 Å, order 1.00"], "dipole_D": 0.0, "symmetry_number": 2}, "IrH2(acac)(CO)": {"spin": "singlet", "reacting_bonds": ["Ir–H 1.55 Å, order 0.89"], "charges_e": ["Ir +0.14"], "dipole_D": 4.03, "symmetry_number": 1}}, "the_parted_bond_in_the_product": "H–H 1.59 Å, order 0.09", "reaction_enthalpy_at_298_K_kJ_mol": {"ωB97M-V": -193.2, "PW6B95-D3(BJ)": -180.3, "PBE0-D3(BJ)": -196.4, "r²SCAN-D4": -197.8, "CCSD(T)": -203.8, "range": "23.5 kJ/mol, 12% of their mean size", "signs": "agree"}, "of_which_zero_point_kJ_mol": 18.1, "reaction_entropy_at_298_K_J_mol_K": -116.2, "ωB97M-V_reaction_free_energy_at_1_bar_kJ_mol": {"100 °C": -149.7, "200 °C": -137.7, "300 °C": -125.6, "400 °C": -113.4}, "paths": [{"whole_spin": "singlet", "tries": 92, "path": "The lowest found. A lower one may exist.", "stages": [{"no_barrier": "On the potential the free reactants can fall together into the product with no barrier. ωB97X-D3(BJ) single points at 25 places on that approach, from +4 to -206 kJ/mol over those molecules in their lowest spins, show none over 4 kJ/mol, though one between two of them wouldn't show, and that functional and basis tend to bind more than ωB97M-V does."}], "lowest_complexes_found": [{"what": "the reactants' complex", "enthalpy_over_the_free_reactants_at_298_K_kJ_mol": {"ωB97M-V": -1.6, "PW6B95-D3(BJ)": -1.9, "PBE0-D3(BJ)": -2.1, "r²SCAN-D4": -1.2, "range": "0.9 kJ/mol, of values near zero", "signs": "too near zero to tell"}, "entropy_at_298_K_J_mol_K": -74.9, "parting": ["H–H 0.76 Å, order 0.96"], "forming": ["Ir–H 2.98 Å, order 0.04", "Ir–H 3.68 Å, order 0.03"], "charge_on_the_first_reactants_atoms_e": 0.02}]}], "rates": {"no_saddle": "The methods enter only by the reaction's free energy, so their agreement says nothing of the rate's error.", "°C": [100, 200, 300, 400], "log10_rate_constant_cm3_per_molecule_and_s": {"hard spheres": [-8.8, -8.8, -8.7, -8.7]}, "ωB97M-V_log10_chance_per_collision": [0.0, 0.0, 0.0, 0.0], "ωB97M-V_limited_at_300_°C_by": "the reactants' meeting, so this is only a ceiling, and the need to line up can make the real rate far lower"}, "doubts": ["A single product has to lose its energy in collisions, so at a reactor's low pressure the rate can be far lower, or the product may fall apart in another way."], "run_times": ["search over shapes, conformers and spins, with the learned potential OrbMol-v2, 3 runs (2 to 19 atoms): 12 to 101 s each on 4 vCPUs (AMD EPYC, Intel Xeon).", "ωB97X-D3(BJ) relaxations and vibrations, and single points in four functionals, in PySCF, 2 runs (17 to 19 atoms): 1,936 to 4,318 s each on 8 vCPUs (AMD EPYC).", "ωB97X-D3(BJ) relaxations and vibrations, and single points in four functionals, in PySCF (2 atoms): 8 s on 4 vCPUs (AMD EPYC).", "search for a reaction's path, with the learned potential OrbMol-v2 (19 atoms): 433 s on 16 vCPUs (AMD EPYC).", "ωB97X-D3(BJ) single points along a path, in PySCF (19 atoms): 979 s on 8 vCPUs (Intel Xeon).", "ωB97X-D3(BJ) relaxation of a complex, its vibrations, and single points in four functionals, in PySCF (19 atoms): 1,804 s on 8 vCPUs (Intel Xeon).", "CCSD(T) in a triple-zeta basis, and MP2 in that and a quadruple-zeta one, in PySCF, 2 runs (17 to 19 atoms): 6,339 to 9,769 s each on 32 vCPUs (AMD EPYC).", "CCSD(T) in a triple-zeta basis, and MP2 in that and a quadruple-zeta one, in PySCF (2 atoms): 4 s on 4 vCPUs (AMD EPYC)."]}